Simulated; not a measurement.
{"film": "amorphous In–Hf–Zn oxide (In:Hf:Zn = 3:1:2)", "defect": "one H in an oxygen vacancy", "series": "Single H atoms in oxygen vacancies in amorphous In–Hf–Zn oxide (In:Hf:Zn = 3:1:2), from site to site", "method": "Plane-wave PAW DFT in our DFT code, at the one k-point (¼, ¼, ¼) and at the film's own fixed lattice. r²SCAN found the structures, with the middle of a smooth cutoff at 330 eV in the searches and then at 540 eV. HSE06, DD-PBE0 and HISS are single points at those structures, at 510 eV. DD-PBE0 has 1/ε∞ = 0.251 of exact exchange, by the film's calculated ε∞, and HISS is a double range-separated hybrid. An even number of electrons was relaxed without spin, and then tested for a lower magnetic state in r²SCAN, but in the hybrids only at saddles with a narrow gap. \"HSE06, relaxed\" is no single point, but has each structure converged again in HSE06. At each charge DFT relaxed starting structures about the site, and for a full shell that stayed there a learned potential proposed more. The lowest form at the site was taken, which needn't be the lowest in the cell. Where hops were searched, it then settled, step by step, into any lower minimum that it reaches with its electrons kept, either over less than 0.2 eV or, if that minimum is no hop away, by a way no higher than its lowest hop. Values are for the settled form unless they say otherwise. Only forms with the H on metal were searched, and a hydroxyl beside trapped electrons may lie lower, as one did by 1.1 eV in r²SCAN in a cell of amorphous SnO₂. Further electrons count as the defect's if a metal within 4.2 Å of the H has a good share of them, so their trap may be a new bond beside it. Some starts at −1 moved metals, an O or the H by 1 to 3 Å to make room for one, and how fast such a form arises is unknown. The learned potential followed up only the first round of those starts, and only where that gave a new or lower form. A hop moves an O or H by over 1.5 Å to another site, or changes what an H is bonded to. It keeps any trapped electrons at every minimum and saddle on its way, and in r²SCAN has a barrier back of at least 0.15 eV. Its barrier is r²SCAN's highest saddle over the start, with no zero-point energy or correction for images. Where it has several, those within 0.1 eV of that one were tested too, and some lower ones, as where its prefactor is large. Its rate adds the waiting time over any of them that lengthens the wait by a quarter or more in some method. An untested one may still be the slowest. A rate is along that one way, and counts no time in any minimum but the start. A hop's end may fall further. A single hop may be undone, so these aren't the activation energies of diffusion. Climbing-image nudged elastic bands (NEBs) ran towards the likeliest neighbouring minima. A saddle was sought at each hump, and any that converged was relaxed down both sides, until saddles, or NEBs with no hump, joined the two ends, or a few rounds had run. The lowest hops found are given, with each sort of end in turn. Rates are from harmonic transition-state theory with quantum modes and no thermal expansion, times Skodje and Truhlar's tunnelling factor for a parabolic barrier. A prefactor is one saddle's rate divided by exp(−barrier/kT), so it includes the zero-point energy, which the barrier leaves out. Every method's rate has r²SCAN's prefactor, in which any other mode within 15 cm⁻¹ of zero counts as 15. The modes are the whole cell's, at the lower cutoff. Structures and charges are r²SCAN's. A metal counts as bonded to O and to H within 2.65 and 2.45 Å for In, 2.75 and 2.45 Å for Hf and 2.5 and 2.25 Å for Zn. A bond to O is broken or made if it passes that by 0.15 Å on both sides. Coordinates are in Å from the O, the vacant site, the H or the middle of two H.", "film's_making": "The film is modelled by 6 cubic and periodic cells of 145 atoms, with no surface and no hydrogen of their own. They're fully oxidised (In at +3, Hf at +4, Zn at +2), so no cation dopes them, and they have no carriers. A learned potential cooled each from a melt, at 30 K/ps from 1,900 to 700 K, at no pressure. Its cations began mixed at random, and cells so small can't show whether they would separate. 1 more of this film's cells was dropped for beginning to crystallise. r²SCAN relaxed the cells to zero pressure, though a cube keeps a shear stress, mostly of 1 to 2 GPa, and aged them: it put a vacancy (neutral, and +2) or a proton at each O, or a hydride beside each metal atom, relaxed, undid that and relaxed again, and kept forms that were over 0.04 eV lower with no O–O or metal–metal bond. A wider search can still find lower ones. A sputtered or ALD film isn't made so, and its structure may differ.", "known_errors": "A random sample of defects was repeated, across some tens of amorphous oxides of In or Sn with various other cations. At the same structures, 55 r²SCAN barriers differed in VASP by 0.04 eV (root mean square; 5% of their mean). Against the RPA at the same structures, 227 barriers differed by 14% of their mean in r²SCAN, 8% in HSE06, 7% in DD-PBE0 and 18% in HISS (root mean squares). On average r²SCAN's were 7% lower, and HISS's 7% higher. The following tests are of the same methods in amorphous In–Ga–Zn oxides, and not in this film. At 34 sites r²SCAN's search was repeated with twice the effort and another seed. Of their 50 lowest barriers, 37 stayed within 0.05 eV. The rest moved by a median of 24%, and three several-fold, mostly as the defect began in another form. At the full cutoff and with opposite finite differences, 12 hops' r²SCAN prefactors moved by 0.08 of a decade (root mean square; 20%), but the harmonic approximation itself wasn't tested. Converged again in cells eight times as large, in r²SCAN at the lower cutoff, 61 barriers moved by 0.10 eV (root mean square; 12% of their mean), and most where the defect rearranges the film widely. Nine more had saddles whose filled level lay over r²SCAN's conduction edge or within 0.3 eV of it, and at least four of those ionised. Even with their electrons kept at the defect, the nine fell by 25% on average (17% in HSE06 at those structures), and two by over 75%.", "lab_check": "Nothing that this method gives for defects in this film has been checked against measurements. Against six measured amorphous oxides with Sn or Mg, HSE06's gaps were on average 31% too narrow, and HISS's and DD-PBE0's 12 and 15% off (root mean squares). What follows is of the same method in oxides of In, Ga and Zn alone. We found no measured barrier or rate that is known to be this defect's, so these values are unchecked. Models of films' anneals and transistors' drift that were built on like calculations have missed their tests against measurements.", "cell": {"atoms": "In30 Hf10 Zn20 O85", "side_Å": 12.21, "film's_density_g/cm³": 7.16}, "site": "cell 2, site 131 (In2HfZn), an O that was chosen at random, apart from its cell's others", "charges": [{"charge": "+1", "start": {"vacant_O_site_in_the_perfect_film": {"its_metals_(and_how_many_O_each_has)": "Zn at 1.93 Å (4 O), In at 2.13 Å (6 O), In at 2.15 Å (6 O), Hf at 2.29 Å (6 O)", "Bader_charge_e": -1.32, "electron's_potential_energy_over_the_mean_at_O_eV": -0.29}, "hydrogen_is": "H on metal", "hydrogen": [{"nearest_O_Å": 2.682, "its_metals": "In at 1.91 Å (5 O), In at 1.99 Å (5 O)", "Bader_charge_e": -0.49}]}, "search": "66 relaxations at neighbouring places, 34 NEBs and 40 saddles", "hops": [{"hop": "from H on metal to a hydroxyl", "saddles_on_the_way": 4, "H_moves_Å": [2.98], "film's_change": {"furthest_move": "O by 1.05 Å", "move_over_0.5_Å": "11 O, 3 In, 4 Zn and 1 Hf", "bonds_broken": "7 In–O, 1 Hf–O and 6 Zn–O", "bonds_made": "7 In–O and 4 Zn–O"}, "saddle": {"its_unstable_mode_moves_most": "H", "hydrogen": [{"nearest_O_Å": 1.439, "next_O_Å": 2.6, "between_those_O_Å": 3.07, "nearest_O's_metals": "Zn at 2.07 Å (4 O), In at 2.18 Å (5 O), In at 2.22 Å (6 O)", "its_metals": "Zn at 2.01 Å (3 O), In at 2.18 Å (5 O), In at 2.19 Å (5 O)", "Bader_charge_e": -0.1}], "atoms_within_3.5_Å_of_the_moving_H_xyz": "H 0.00 0.00 0.00; O 0.62 1.00 -0.83; Zn -0.64 -0.27 1.89; In -1.50 -1.55 -0.35; In 2.11 -0.51 -0.33; Zn 0.85 2.15 0.87; O -0.82 1.69 1.79; O -1.03 -0.91 -2.36; Zn -2.00 2.05 0.18; O -2.78 0.48 -0.75; O 2.38 1.00 1.38; O -2.59 -1.00 1.38; In 0.39 0.69 -3.02; O 1.77 -0.98 -2.51; O -0.19 -3.32 -0.97; O 2.32 -2.59 -0.03", "imaginary_wavenumber_cm⁻¹": 1345}, "end": {"hydrogen_is": "a hydroxyl", "hydrogen": [{"nearest_O_Å": 0.971, "next_O_Å": 2.51, "between_those_O_Å": 3.04, "nearest_O's_metals": "In at 2.22 Å (6 O), Zn at 2.34 Å (4 O), In at 2.45 Å (5 O)", "Bader_charge_e": 0.54}], "trapped_electrons": {"of_the_highest_filled_level": "Zn with 3 O has 17% (and gains 0.46 e), In with 5 O has 16% (and gains 0.54 e), In with 5 O has 6% (and gains 0.23 e)", "closest_of_those_metals": "Zn–In at 2.75 Å, against 2.99 in the perfect film"}}, "end_over_the_start_eV": {"r²SCAN": 0.35, "HSE06": 0.19, "DD-PBE0": 0.19, "HISS": 0.37, "HSE06, relaxed": 0.18}, "barrier_eV": {"r²SCAN": 1.66, "HSE06": 1.65, "DD-PBE0": 1.65, "HISS": 1.93, "HSE06, relaxed": 1.64}, "barrier's_range_across_methods": {"eV": 0.29, "percent_of_their_mean": 17}, "repeats": [{"method": "r²SCAN in VASP 6.6.1, with its usual PAW potentials (In_d, Hf_pv, Zn, O and H), at 600 eV and at the same k-point and structures. Where a filled level lies within 0.5 eV of the conduction edge, the lower of a singlet and a triplet is taken. A charged cell's PBEsol start warns of BRMIX, as it begins from neutral atoms.", "barrier_eV": 1.69}], "zero-point_change_eV": -0.06, "rates": {"100 °C": {"prefactor_THz": 280.0, "log10_of_the_rate_per_second": {"r²SCAN": -8.0, "HSE06": -7.8, "DD-PBE0": -7.9, "HISS": -11.6, "HSE06, relaxed": -7.7}, "range_in_decades": 4.0, "H's_rate_over_D's": 4.2}, "250 °C": {"prefactor_THz": 86.0, "log10_of_the_rate_per_second": {"r²SCAN": -2.1, "HSE06": -1.9, "DD-PBE0": -2.0, "HISS": -4.7, "HSE06, relaxed": -1.8}, "range_in_decades": 2.8, "H's_rate_over_D's": 2.1}, "400 °C": {"prefactor_THz": 59.0, "log10_of_the_rate_per_second": {"r²SCAN": 1.3, "HSE06": 1.5, "DD-PBE0": 1.4, "HISS": -0.7, "HSE06, relaxed": 1.5}, "range_in_decades": 2.2, "H's_rate_over_D's": 1.8}}}, {"hop": "from H on metal to a hydroxyl", "saddles_on_the_way": 1, "H_moves_Å": [2.67], "film's_change": {"furthest_move": "O by 0.69 Å", "move_over_0.5_Å": "2 O and 1 In", "bonds_broken": "1 In–O"}, "saddle": {"its_unstable_mode_moves_most": "H", "hydrogen": [{"nearest_O_Å": 1.506, "its_metals": "In at 1.82 Å (4 O)", "Bader_charge_e": -0.03}], "atoms_within_3.5_Å_of_the_moving_H_xyz": "H 0.00 0.00 0.00; O -0.39 -0.07 -1.45; In -0.88 -1.12 1.14; In 0.74 -1.82 -1.82; In 2.59 0.27 0.64; O 1.77 2.05 -0.24; In 0.93 1.43 -2.13; O -2.03 1.91 -0.06; O 2.36 -0.48 -1.40; O 0.21 -2.78 -0.06; In -2.36 0.83 -1.83; O -2.59 -0.54 2.10; Zn 1.29 2.83 1.54", "imaginary_wavenumber_cm⁻¹": 1164}, "end": {"hydrogen_is": "a hydroxyl", "hydrogen": [{"nearest_O_Å": 0.984, "next_O_Å": 1.94, "between_those_O_Å": 2.68, "nearest_O's_metals": "In at 2.20 Å (5 O), In at 2.21 Å (6 O), In at 2.31 Å (6 O)", "Bader_charge_e": 0.56}], "trapped_electrons": {"of_the_highest_filled_level": "In with 4 O has 23% (and gains 0.83 e), In with 5 O has 12% (and gains 0.32 e)", "closest_of_those_metals": "In–In at 3.33 Å, against 3.67 in the perfect film"}}, "end_over_the_start_eV": {"r²SCAN": 0.68, "HSE06": 0.62, "DD-PBE0": 0.63, "HISS": 0.84}, "barrier_eV": {"r²SCAN": 1.68, "HSE06": 1.71, "DD-PBE0": 1.72, "HISS": 1.91, "HSE06, relaxed": 1.71}, "barrier's_range_across_methods": {"eV": 0.23, "percent_of_their_mean": 13}, "zero-point_change_eV": -0.03, "rates": {"100 °C": {"prefactor_THz": 92.0, "log10_of_the_rate_per_second": {"r²SCAN": -8.7, "HSE06": -9.1, "DD-PBE0": -9.3, "HISS": -11.9, "HSE06, relaxed": -9.1}, "range_in_decades": 3.1, "H's_rate_over_D's": 2.7}, "250 °C": {"prefactor_THz": 49.0, "log10_of_the_rate_per_second": {"r²SCAN": -2.5, "HSE06": -2.8, "DD-PBE0": -2.9, "HISS": -4.7, "HSE06, relaxed": -2.7}, "range_in_decades": 2.2, "H's_rate_over_D's": 1.8}, "400 °C": {"prefactor_THz": 39.0, "log10_of_the_rate_per_second": {"r²SCAN": 1.0, "HSE06": 0.8, "DD-PBE0": 0.7, "HISS": -0.7, "HSE06, relaxed": 0.8}, "range_in_decades": 1.7, "H's_rate_over_D's": 1.6}}, "notes": ["At the end, relaxing in HSE06 led to another structure, with a move of 0.8 Å, so that has no value."]}, {"hop": "H moves among the metals", "saddles_on_the_way": 1, "H_moves_Å": [2.86], "film's_change": {"furthest_move": "O by 1.71 Å", "move_over_0.5_Å": "8 O, 3 Zn, 1 In and 1 Hf", "bonds_broken": "2 In–O, 2 Hf–O and 5 Zn–O", "bonds_made": "3 In–O, 1 Hf–O and 4 Zn–O"}, "saddle": {"its_unstable_mode_moves_most": "H", "hydrogen": [{"nearest_O_Å": 2.348, "its_metals": "Zn at 1.69 Å (3 O), Zn at 1.85 Å (4 O)", "Bader_charge_e": -0.44}], "atoms_within_3.5_Å_of_the_moving_H_xyz": "H 0.00 0.00 0.00; Zn 1.24 1.10 0.33; Zn -1.38 1.20 0.25; O -2.19 -0.24 -0.82; O 1.89 0.27 -1.39; O -0.82 0.85 2.11; In -1.13 -2.19 -0.37; O 2.05 -0.30 1.56; Zn 0.36 -0.64 2.59; In 2.45 -1.56 -0.41; O -0.59 -1.88 -2.45; O -0.85 2.90 -0.92; O 0.77 -3.09 -0.35; In 0.87 -0.39 -3.15; O -2.40 -2.11 1.23; O 1.92 2.89 0.46", "imaginary_wavenumber_cm⁻¹": 123}, "end": {"hydrogen_is": "H on metal", "hydrogen": [{"nearest_O_Å": 2.395, "its_metals": "Zn at 1.59 Å (3 O), Zn at 1.65 Å (4 O)", "Bader_charge_e": -0.41}]}, "end_over_the_start_eV": {"r²SCAN": 1.13, "HSE06": 1.22, "DD-PBE0": 1.23, "HISS": 1.4, "HSE06, relaxed": 1.19}, "barrier_eV": {"r²SCAN": 1.94, "HSE06": 2.03, "DD-PBE0": 2.03, "HISS": 2.25}, "barrier's_range_across_methods": {"eV": 0.31, "percent_of_their_mean": 15}, "zero-point_change_eV": -0.03, "rates": {"100 °C": {"prefactor_THz": 42.0, "log10_of_the_rate_per_second": {"r²SCAN": -12.6, "HSE06": -13.7, "DD-PBE0": -13.8, "HISS": -16.7}, "range_in_decades": 4.1, "H's_rate_over_D's": 1.0}, "250 °C": {"prefactor_THz": 41.0, "log10_of_the_rate_per_second": {"r²SCAN": -5.1, "HSE06": -5.9, "DD-PBE0": -6.0, "HISS": -8.0}, "range_in_decades": 2.9, "H's_rate_over_D's": 1.0}, "400 °C": {"prefactor_THz": 41.0, "log10_of_the_rate_per_second": {"r²SCAN": -0.9, "HSE06": -1.6, "DD-PBE0": -1.6, "HISS": -3.2}, "range_in_decades": 2.3, "H's_rate_over_D's": 1.0}}, "notes": ["At the saddle, relaxing in HSE06 led to another structure, with a move of 0.9 Å, so that has no value."]}]}], "note_on_the_runs": "A run of rough relaxations has up to four, with the time of all and the steps of the longest.", "run_times": ["rough r²SCAN relaxations of a search, in our DFT code, 27 runs (145 atoms): 364 to 2,609 s each on 4 vCPUs (AMD EPYC, Intel Xeon).", "rough r²SCAN bands, with their saddles and descents, in our DFT code, 34 runs (145 atoms): 182 to 5,941 s each on 4 vCPUs (AMD EPYC, Intel Xeon).", "r²SCAN saddle search and single point, in our DFT code, 3 runs (145 atoms): 320 to 774 s each on 8 vCPUs (Intel Xeon).", "single points in HSE06, DD-PBE0, HISS, with the search for lower states, in our DFT code, 6 runs (145 atoms): 42 to 94 s each on one H100.", "HSE06 saddle search and single point, in our DFT code, 3 runs (145 atoms): 29 to 53 s each on one H100.", "r²SCAN relaxation and single point, in our DFT code, 3 runs (145 atoms): 196 to 272 s each on 8 vCPUs (AMD EPYC, Intel Xeon).", "HSE06 relaxation and single point, in our DFT code, 3 runs (145 atoms): 23 to 31 s each on one H100.", "the whole cell's rough r²SCAN force constants, by finite differences, in our DFT code, 4 runs (145 atoms): 141 to 167 s each on one H100."]}